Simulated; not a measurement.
{"formula": "Mg3Ta2O8", "space_group": "Cmce", "property": "elastic stiffness", "method": {"name": "r²SCAN, from the stresses under strains of about 1% with the atoms relaxed, at 0 K", "program": "dft", "known_error": "In our tests of r²SCAN on semiconductors and insulators without moments, the bulk modulus was typically 6% from the measured one (167 crystals), and the shear modulus 4%, mostly too high (57)."}, "notes": ["The constants are the independent ones, in Voigt's notation, with x along a and y in the plane of a and b.", "The first three moduli are a polycrystal's, as Hill's means of Reuss's and Voigt's bounds, and they give the sound speeds and the Debye temperature. The hydrostatic bulk modulus is a single crystal's, in the limit of zero pressure. The minimum conductivity is Cahill's estimate of what vibrations alone would carry in the same solid fully disordered, at high temperature, and isn't the crystal's.", "An elastically stable crystal can still have unstable vibrations.", "The values leave out spin–orbit coupling.", "The remaining notes are on the crystal's structure and ground state.", "In a wide-gap oxide of Ti, V, Nb, Ta, Mo or W, the gap in r²SCAN is typically 0 to 15% below the measured edge of absorption, by our tests."], "caution": "The crystal's structure or ground state is in some doubt; see the notes after the results.", "structure": {"cell": {"a": 6.126, "b": 11.873, "c": 8.571}, "sites": [["Mg", "4a", 0, 0, 0], ["Mg", "8e", 0.25, 0.1309, 0.25], ["Ta", "8f", 0, 0.1246, 0.6175], ["O", "8f", 0, 0.0003, 0.2428], ["O", "8f", 0, 0.2431, 0.232], ["O", "16g", 0.2421, 0.116, 0.4913]], "relaxed_in": "r²SCAN", "starting_structure": "a guess, made by putting other elements into another crystal's structure, and relaxing or resizing it with learned potentials"}, "values": {"bulk_modulus_GPa": 112, "shear_modulus_GPa": 62.1, "young_modulus_GPa": 157, "poisson_ratio": 0.27, "elastically_stable": true, "elastic_constants_GPa": {"C11": 199, "C12": 52.4, "C13": 78.5, "C22": 208, "C23": 77.3, "C33": 185, "C44": 57.0, "C55": 83.7, "C66": 48.8}, "density_g_per_cm3": 6.0, "hydrostatic_bulk_modulus_GPa": 112, "bulk_modulus_bounds_GPa": [112, 112], "shear_modulus_bounds_GPa": [60.7, 63.5], "universal_anisotropy_index": 0.23, "bulk_over_shear_modulus": 1.8, "young_moduli_along_x_y_z_GPa": [163, 174, 137], "linear_compressibilities_along_x_y_z_per_TPa": [3.13, 2.96, 2.84], "longitudinal_sound_speed_km_per_s": 5.7, "transverse_sound_speed_km_per_s": 3.22, "mean_sound_speed_km_per_s": 3.58, "debye_temperature_K": 466, "minimum_lattice_thermal_conductivity_W_per_m_K": 1.3}, "ground_state": {"method": "r²SCAN", "program": "dft", "energy_above_hull_meV_per_atom": 77, "magnetic_order": "none"}, "notes_on_the_results": {"notes": ["The remaining notes are on the crystal's structure and ground state.", "Another structure of this formula, one built by analogy with a form of Zn₃Ta₂O₈, in space group C2/c, lies 20 meV per atom below the crystal."]}, "run_times": {"this_property": ["r²SCAN relaxation in a fixed cell for the elastic constants, 7 runs (26 atoms, 72 k-points): from 12 s (3 steps) to 24 s (5 steps) on 16 vCPUs (AMD EPYC), summing to 2.4 min."]}}